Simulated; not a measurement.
{"property": "how strain changes a point defect's energies", "host": "fluorite-type CaF2", "formula": "CaF2", "defect": "O on a site of F paired with an interstitial H", "symbol": "O_F–H_i", "method": "Plane-wave PAW DFT, in a supercell of 120 sites with one k-point away from Γ, Gaussian smearing of 0.01 eV and no symmetry, at 0 K and without vibrations, dispersion or spin–orbit coupling. Each charge starts from its own lowest site, structure and spin, which a search of many sites, rebonded shapes and random moves had found in r²SCAN and HSE06, without strain and with an older build. HSE06 relaxed the atoms to 0.005 eV/Å without strain, and to 0.01 at each strain of the series. DD-r²SCAN and r²SCAN each moved the atoms again, without strain. Each method has its own lattice and elastic constants, and its cutoff's middle is 510 eV in HSE06, 570 eV in DD-r²SCAN and 570 eV in r²SCAN. DD-r²SCAN is a dielectric-dependent global hybrid on r²SCAN, whose 45.6% of exact exchange is the inverse of r²SCAN's optical permittivity. G₀W₀ gives only the slope of the host's gap, on r²SCAN's orbitals and lattice and among 4×4×4 k-points. Each relaxed cell was searched for lower electronic states, with an open shell's net spin held. A strained one starts from the unstrained structure and magnetic order, so another form may come lower under strain. Dipoles come from the stress less the perfect supercell's, averaged over the defect's own symmetry. Charged formation energies have Kumagai and Oba's correction, with r²SCAN's static permittivity and its slope in the strain. Their dipoles take the band edge's own slope, in place of the program's estimated offset.", "known_error": "Against measurements, and as a share of their mean size, HSE06 missed the volumes of 12 dopants in Si, Ge, GaAs and diamond by 20% on average, the pressure shifts of 16 levels in Si, Ge, GaAs and InP by 19%, and the traceless dipoles of 6 defects in Si and diamond by 26%, with every clear sign right. Most of those levels' shifts are largely the band's own. No other host was checked, and so no oxide or nitride.", "definitions": "Strain and stress are positive in tension. The conventional cell's a lies along x and its b in the plane of x and y, and tensors are listed as xx, yy, zz, yz, xz and xy. The elastic dipole is minus the formation energy's slope in the strain, with the atoms' chemical potentials fixed. The relaxation volume is that energy's slope in the pressure, where 1 Å³ is 6.24 meV/GPa. It's the crystal's change of volume at a fixed number of sites. An atom's listed neighbours are only its nearest, and may leave out bonds that are over about a tenth longer. A charged defect's values depend on where its electrons go, and have the Fermi level tied to the valence band's top unless they name the conduction band. Where a strain splits either edge, dipoles and slopes take its mean, while the series takes the highest valence state and the lowest conduction one. Under biaxial strain the crystal is a film on the named plane with a free face, and under uniaxial stress a bar along the named direction with free sides, both by linear elasticity. Slopes are for the printed orientation under each equivalent plane or direction. The series takes at each sign the one that lowers the energy most, as if the defect could turn. Each charge is oriented and turned by itself, so the difference of two charges' printed slopes needn't be a level's.", "notes": ["At the charge +2: In the search this pair lay above its separated parts at every Fermi level, so it isn't bound, and would last only while they can't move.", "By the search it can also take the charge -2, at which it wasn't strained.", "All the methods share a supercell and k-point that needn't have the host's symmetry. Where an unpaired electron has nearly equal orbitals to choose from, that can pick one or turn the dipole.", "In HSE06 the correction for the charge's images gives +6 Å³ of the relaxation volume of the charge +2, which is less sure for that."], "host_crystal": {"space_group": "Fm-3m", "a_b_c_Å": {"HSE06": [5.468, 5.468, 5.468], "DD-r²SCAN": [5.404, 5.404, 5.404], "r²SCAN": [5.438, 5.438, 5.438]}, "volume_per_atom_Å3": {"HSE06": 13.62, "DD-r²SCAN": 13.15, "r²SCAN": 13.4}, "bulk_modulus_GPa": {"HSE06": 83, "DD-r²SCAN": 95, "r²SCAN": 89}, "elastic_constants_in_HSE06_GPa": {"C11": 165, "C12": 43, "C44": 32}, "band_gap_eV": {"HSE06": 9.34, "DD-r²SCAN": 12.89, "r²SCAN": 8.03}, "gap_under_pressure_meV_per_GPa": {"HSE06": 76.0, "DD-r²SCAN": 70.9, "r²SCAN": 67.1, "G₀W₀": 65.9}, "dipole_to_add_per_unit_charge_for_the_conduction_band_in_HSE06_eV": [6.3, 6.3, 6.3, 0.0, 0.0, 0.0]}, "states": [{"charge": 2, "net_spin_μB": 0, "structure_in_HSE06": {"point_group_within_0.1_Å": "1", "in_words": "One H lies between the sites, with 1 O at 1.06 Å. One O lies between the sites, with 1 H at 1.06 Å, 1 F at 1.43 Å and 2 Ca at 2.38 to 2.46 Å. A site of F, which in the perfect crystal has 4 neighbours at a mean 2.37 Å, is empty, with 4 Ca at 2.54 to 2.72 Å from its middle. The host's other largest moves are Ca by 0.50 Å, F by 0.33 Å and Ca by 0.32 Å.", "nearest_atoms_Å": ["O 0.07 -0.39 -0.16", "H 0.17 -0.72 0.84", "F -0.14 -1.69 -0.71", "F -0.37 1.16 1.76", "Ca -2.06 -0.17 0.88", "Ca 1.37 -0.26 -2.25", "Ca -1.70 2.58 -2.15", "Ca 1.23 2.61 0.78"]}, "Bader_charges_and_volumes_in_HSE06": "H +0.68 e and 1.0 Å³; O -0.49 e and 12.7 Å³; the perfect host's Ca +1.71 e and 11.4 Å³; the perfect host's F -0.86 e and 14.6 Å³", "elastic_dipole_eV": {"HSE06": [10.3, 9.5, 7.8, 0.3, -0.5, -1.2], "DD-r²SCAN": [10.3, 9.7, 8.3, 0.5, -0.9, -1.0], "r²SCAN": [10.3, 9.2, 7.9, 0.5, -0.6, -1.0]}, "relaxation_volume_Å3": {"HSE06": 17.7, "DD-r²SCAN": 16.0, "r²SCAN": 16.3}, "relaxation_volume_with_the_Fermi_level_at_the_conduction_band_Å3": {"HSE06": 42.1, "DD-r²SCAN": 38.8, "r²SCAN": 37.9}, "slopes_of_the_formation_energy": {"meV_per_%_of_biaxial_strain": {"(0 0 1)": {"HSE06": -157, "DD-r²SCAN": -153, "r²SCAN": -150}, "(0 1 0)": {"HSE06": -132, "DD-r²SCAN": -132, "r²SCAN": -130}, "(1 0 0)": {"HSE06": -120, "DD-r²SCAN": -122, "r²SCAN": -113}}, "meV_per_%_of_strain_under_uniaxial_stress": {"[1 1 0]": {"HSE06": -23, "DD-r²SCAN": -29, "r²SCAN": -26}, "[1 -1 0]": {"HSE06": -58, "DD-r²SCAN": -57, "r²SCAN": -54}, "[1 0 -1]": {"HSE06": -42, "DD-r²SCAN": -50, "r²SCAN": -43}, "[0 1 1]": {"HSE06": -36, "DD-r²SCAN": -41, "r²SCAN": -37}, "[1 0 1], [0 1 -1]": {"HSE06": -26, "DD-r²SCAN": -25, "r²SCAN": -25}}}}, {"charge": 1, "net_spin_μB": 1, "structure_in_HSE06": {"point_group_within_0.04_Å": "1", "in_words": "One O has 1 H at 1.01 Å, 3 F at 2.40 to 2.53 Å, 4 Ca at 2.47 to 2.70 Å and 3 F at 2.71 to 2.75 Å, and lies on a site of F, which in the perfect crystal has 4 neighbours at a mean 2.37 Å. One H lies between the sites, with 1 O at 1.01 Å. The host's other largest moves are Ca by 0.34 Å and Ca by 0.32 Å. The largest moments, in μB, are 0.80 on O.", "nearest_atoms_Å": ["O 0.02 0.00 -0.51", "H -0.02 0.00 0.51", "F 0.01 0.06 1.94", "Ca 1.66 -1.48 0.94", "Ca -1.60 1.62 0.93", "F 0.07 -2.40 -0.50", "Ca -1.45 -1.33 -1.98", "Ca 1.48 1.45 -1.96", "F -0.03 2.53 -0.50", "F 0.02 0.07 -3.22", "F -2.72 0.11 -0.52", "F 2.77 0.03 -0.50"]}, "Bader_charges_and_volumes_in_HSE06": "O -0.76 e and 14.1 Å³; H +0.64 e and 1.2 Å³", "elastic_dipole_eV": {"HSE06": [7.0, 1.9, 3.3, 0.1, 0.1, -2.5], "DD-r²SCAN": [7.2, 2.5, 3.4, 0.0, 0.0, -2.7], "r²SCAN": [7.1, 1.6, 3.5, 0.3, 0.3, -2.4]}, "relaxation_volume_Å3": {"HSE06": 7.8, "DD-r²SCAN": 7.4, "r²SCAN": 7.3}, "relaxation_volume_with_the_Fermi_level_at_the_conduction_band_Å3": {"HSE06": 20.0, "DD-r²SCAN": 18.8, "r²SCAN": 18.1}, "slopes_of_the_formation_energy": {"meV_per_%_of_biaxial_strain": {"(0 0 1)": {"HSE06": -71, "DD-r²SCAN": -78, "r²SCAN": -68}, "(0 1 0)": {"HSE06": -93, "DD-r²SCAN": -93, "r²SCAN": -97}, "(1 0 0)": {"HSE06": -16, "DD-r²SCAN": -18, "r²SCAN": -11}}, "meV_per_%_of_strain_under_uniaxial_stress": {"[1 1 0]": {"HSE06": 18, "DD-r²SCAN": 18, "r²SCAN": 18}, "[1 -1 0]": {"HSE06": -55, "DD-r²SCAN": -61, "r²SCAN": -53}, "[1 0 -1]": {"HSE06": -22, "DD-r²SCAN": -26, "r²SCAN": -21}, "[0 1 1]": {"HSE06": -6, "DD-r²SCAN": -5, "r²SCAN": -7}, "[1 0 1]": {"HSE06": -26, "DD-r²SCAN": -26, "r²SCAN": -30}, "[0 1 -1]": {"HSE06": -2, "DD-r²SCAN": -5, "r²SCAN": 1}}}}, {"charge": 0, "net_spin_μB": 0, "structure_in_HSE06": {"point_group_within_0.1_Å": "3m", "in_words": "One O has 1 H at 0.96 Å, 4 Ca at 2.41 to 2.43 Å and 6 F at 2.71 to 2.84 Å, and lies on a site of F, which in the perfect crystal has 4 neighbours at a mean 2.37 Å. One H lies between the sites, with 1 O at 0.96 Å.", "nearest_atoms_Å": ["O 0.28 -0.28 0.28", "H -0.28 0.28 -0.28", "F 0.35 2.43 0.35", "F 0.35 -0.35 -2.43", "F -2.43 -0.35 0.35", "Ca -1.03 1.03 1.81", "Ca -1.03 -1.81 -1.03", "Ca 1.81 1.03 -1.03", "Ca 1.68 -1.68 1.68", "F 0.35 -3.11 0.34", "F 3.11 -0.35 0.34", "F 0.35 -0.34 3.11"]}, "Bader_charges_and_volumes_in_HSE06": "O -1.31 e and 15.3 Å³; H +0.51 e and 2.9 Å³", "elastic_dipole_eV": {"HSE06": [2.2, 2.2, 2.2, 0.8, -0.8, 0.8], "DD-r²SCAN": [2.4, 2.4, 2.4, 0.9, -0.9, 0.9], "r²SCAN": [2.3, 2.3, 2.3, 0.8, -0.8, 0.8]}, "relaxation_volume_Å3": {"HSE06": 4.3, "DD-r²SCAN": 4.1, "r²SCAN": 4.2}, "slopes_of_the_formation_energy": {"meV_per_%_of_biaxial_strain": {"(0 0 1), (0 1 0), (1 0 0)": {"HSE06": -33, "DD-r²SCAN": -35, "r²SCAN": -34}}, "meV_per_%_of_strain_under_uniaxial_stress": {"[1 1 0], [1 0 -1], [0 1 1]": {"HSE06": -20, "DD-r²SCAN": -22, "r²SCAN": -21}, "[1 -1 0], [1 0 1], [0 1 -1]": {"HSE06": 3, "DD-r²SCAN": 3, "r²SCAN": 3}}}}], "levels": [{"transition": "(+2/+1)", "notes": ["In r²SCAN it lies outside the gap."], "above_the_valence_band_eV": {"HSE06": 1.27, "DD-r²SCAN": 2.93, "r²SCAN": -0.05}, "growth_of_its_distance_from_the_valence_band_meV_per_GPa": {"HSE06": -62, "DD-r²SCAN": -54, "r²SCAN": -56}, "growth_of_its_distance_from_the_conduction_band_meV_per_GPa": {"HSE06": 138, "DD-r²SCAN": 125, "r²SCAN": 124}}, {"transition": "(+1/0)", "above_the_valence_band_eV": {"HSE06": 1.98, "DD-r²SCAN": 4.26, "r²SCAN": 0.93}, "growth_of_its_distance_from_the_valence_band_meV_per_GPa": {"HSE06": -22, "DD-r²SCAN": -21, "r²SCAN": -19}, "growth_of_its_distance_from_the_conduction_band_meV_per_GPa": {"HSE06": 98, "DD-r²SCAN": 92, "r²SCAN": 87}}], "agreement_of_the_methods": "Each of the defect's volumes and slopes has 3 methods. Of the 26 that aren't close to zero, they agree on every sign, and their range is a median 10% of the largest size. They agree on the order of the charges' volumes. With r²SCAN in a supercell of 240 sites with its own shape and k-point, the relaxation volume of the charge +2 is 16.3 Å³ against 16.3, which differs by 0% of the host's volume per atom. Its dipole's components change by up to 0.1 eV and its principal values by 0.1, of at most 11.0. With r²SCAN in a supercell of 240 sites with its own shape and k-point, the relaxation volume of the charge +1 is 7.2 Å³ against 7.3, which differs by 1% of the host's volume per atom. Its dipole's components change by up to 0.2 eV and its principal values by 0.2, of at most 8.0. With r²SCAN in a supercell of 240 sites with its own shape and k-point, the relaxation volume of the charge 0 is 4.2 Å³ against 4.2, which differs by 0% of the host's volume per atom. Its dipole's components change by up to 0.0 eV and its principal values by 0.0, of at most 3.2.", "series_in_HSE06": {"hydrostatic_pressure": {"volume_change_%": [-1.5, 0.0, 1.5], "pressure_GPa": [1.3, 0.0, -1.21], "band_gap_eV": [9.437, 9.341, 9.246], "charge_+2": {"change_in_formation_energy_meV": [137, 0, -138], "the_same_at_the_conduction_band_meV": [330, 0, -327], "mean_distance_from_H_to_its_1_nearest_O_Å": [1.057, 1.065, 1.071], "mean_distance_from_O_to_its_1_nearest_H_Å": [1.057, 1.065, 1.071]}, "charge_+1": {"change_in_formation_energy_meV": [61, 0, -61], "the_same_at_the_conduction_band_meV": [157, 0, -156], "mean_distance_from_O_to_its_1_nearest_H_Å": [1.011, 1.012, 1.012], "mean_distance_from_H_to_its_1_nearest_O_Å": [1.011, 1.012, 1.012]}, "charge_0": {"change_in_formation_energy_meV": [34, 0, -33], "mean_distance_from_O_to_its_1_nearest_H_Å": [0.958, 0.958, 0.958], "mean_distance_from_H_to_its_1_nearest_O_Å": [0.958, 0.958, 0.958]}, "(+2/+1)_above_the_valence_band_eV": [1.197, 1.273, 1.349], "(+1/0)_above_the_valence_band_eV": [1.957, 1.984, 2.013]}, "biaxial_strain_on_(0 0 1)_unless_another_is_named": {"strain_%": [-2.0, -1.0, 0.0, 1.0, 2.0], "stress_GPa": [-3.94, -1.91, 0.0, 1.8, 3.49], "volume_change_per_unit_strain": 1.48, "band_gap_eV": [9.45, 9.402, 9.341, 9.188, 9.03], "rise_of_the_valence_top_beyond_its_mean_slope_meV": [63, 29, 0, 56, 113], "charge_+2": {"plane": ["(1 0 0)", "(1 0 0)", null, "(0 0 1)", "(0 0 1)"], "change_in_formation_energy_meV": [347, 174, 0, -52, -117], "the_same_at_the_conduction_band_meV": [566, 297, 0, -358, -739], "mean_distance_from_H_to_its_1_nearest_O_Å": [1.057, 1.061, 1.065, 1.076, 1.088], "mean_distance_from_O_to_its_1_nearest_H_Å": [1.057, 1.061, 1.065, 1.076, 1.088]}, "charge_+1": {"plane": ["(1 0 0)", "(1 0 0)", null, "(0 1 0)", "(0 1 0)"], "change_in_formation_energy_meV": [87, 43, 0, -39, -79], "the_same_at_the_conduction_band_meV": [196, 104, 0, -192, -390], "mean_distance_from_O_to_its_1_nearest_H_Å": [1.014, 1.013, 1.012, 1.01, 1.009], "mean_distance_from_H_to_its_1_nearest_O_Å": [1.014, 1.013, 1.012, 1.01, 1.009]}, "charge_0": {"change_in_formation_energy_meV": [64, 32, 0, -34, -71], "mean_distance_from_O_to_its_1_nearest_H_Å": [0.957, 0.958, 0.958, 0.958, 0.958], "mean_distance_from_H_to_its_1_nearest_O_Å": [0.957, 0.958, 0.958, 0.958, 0.958]}, "(+2/+1)_above_the_valence_band_eV": [1.012, 1.141, 1.273, 1.285, 1.311], "(+1/0)_above_the_valence_band_eV": [1.962, 1.974, 1.984, 1.99, 1.993]}, "uniaxial_stress_along_[1 1 0]_unless_another_is_named": {"strain_%": [-1.0, 0.0, 1.0], "stress_GPa": [-0.98, 0.0, 0.94], "volume_change_per_unit_strain": 0.38, "band_gap_eV": [9.358, 9.341, 9.302], "rise_of_the_valence_top_beyond_its_mean_slope_meV": [7, 0, 14], "charge_+2": {"direction": ["[1 1 0]", null, "[1 -1 0]"], "change_in_formation_energy_meV": [36, 0, -32], "the_same_at_the_conduction_band_meV": [71, 0, -110], "mean_distance_from_H_to_its_1_nearest_O_Å": [1.069, 1.065, 1.075], "mean_distance_from_O_to_its_1_nearest_H_Å": [1.069, 1.065, 1.075]}, "charge_+1": {"direction": ["[1 1 0]", null, "[1 -1 0]"], "change_in_formation_energy_meV": [-11, 0, -40], "the_same_at_the_conduction_band_meV": [6, 0, -79], "mean_distance_from_O_to_its_1_nearest_H_Å": [1.013, 1.012, 1.015], "mean_distance_from_H_to_its_1_nearest_O_Å": [1.013, 1.012, 1.015]}, "charge_0": {"direction": ["[1 -1 0]", null, "[1 1 0]"], "change_in_formation_energy_meV": [-4, 0, -21], "mean_distance_from_O_to_its_1_nearest_H_Å": [0.958, 0.958, 0.958], "mean_distance_from_H_to_its_1_nearest_O_Å": [0.958, 0.958, 0.958]}, "(+2/+1)_above_the_valence_band_eV": [1.225, 1.273, 1.264], "(+1/0)_above_the_valence_band_eV": [1.992, 1.984, 2.004]}}, "run_times": ["HSE06 relaxation and search for lower states of the perfect supercell, in the DFT code (120 atoms): 22 s on one H200.", "HSE06 relaxation and search for lower states, in the DFT code, 3 runs (121 atoms): 26 to 35 s each on one H100.", "HSE06 relaxations and searches for lower states under strain of the perfect supercell, in the DFT code, 6 runs (120 atoms): 34 to 66 s each on one H200.", "HSE06 relaxations and searches for lower states under strain, in the DFT code, 3 runs (121 atoms): 160 to 202 s each on one H100.", "DD-r²SCAN relaxation and search for lower states of the perfect supercell, in the DFT code (120 atoms): 37 s on one H200.", "DD-r²SCAN relaxation and search for lower states, in the DFT code, 3 runs (121 atoms): 34 to 52 s each on one H100.", "r²SCAN relaxation and search for lower states of the perfect supercell, in the DFT code (120 atoms): 142 s on 8 vCPUs (AMD EPYC).", "r²SCAN relaxation and search for lower states, in the DFT code, 3 runs (121 atoms): 159 to 354 s each on 8 vCPUs (AMD EPYC, Intel Xeon).", "r²SCAN relaxation and search for lower states of the perfect supercell, in the DFT code (240 atoms): 1,092 s on 16 vCPUs (Intel Xeon).", "r²SCAN relaxation and search for lower states, in the DFT code, 3 runs (241 atoms): 281 to 3,148 s each on 16 vCPUs (AMD EPYC, Intel Xeon)."]}